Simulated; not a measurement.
{"property": "local vibrational modes of a defect", "host": "rutile GeO₂", "formula": "GeO2", "defect": "an interstitial H", "symbol": "H_i", "charge": "+1", "space_group_of_the_host": "P4_2/mnm", "series": ["Local modes of an interstitial atom in rutile GeO₂", "Local modes of H_i in rutile GeO₂, by charge", "Local modes of H_i(+1) across hosts"], "method": "Every value is calculated by DFT, and not measured, in the plane-wave PAW program VASP 6.6.1, and is in the meta-GGA r²SCAN unless it's under another method's name. The cell has 84 sites, on the lattice of r²SCAN in our DFT code, with one mean-value k-point, a cutoff of 500 eV and the PAW files Ge_d, H_GW and O_GW_new. Its charge has a uniform background, and its forces no correction for that. Each run began with a rough one in PBEsol, from neutral atoms, whose mismatch in charge can set off a BRMIX warning there. The form and spin that it starts from were the lowest at this charge in HSE06, in a search of many sites, shapes and spins in our DFT code, on an earlier build, in which this charge is stable for some Fermi levels. That leaves out states whose carrier spreads into the host's bands. Such a search misses a lower form in about 4% of cases. r²SCAN relaxed that start, and moved the light atom (H#1) by ±0.02 Å along three axes. The other force constants began as the perfect supercell's in r²SCAN, with guessed springs for new bonds. Those that a local mode needs were then calculated, by further moves along it, until at least 95% of it lay along calculated moves. That analysis is by our own code. To compare methods, the screened hybrid HSE06 and the GGAs PBEsol and RPBE were each set to relax the defect in that cell, and to move it there along the highest of those modes, up to three (only the highest of a degenerate set), allowing for a small change in their shape. All keep that one lattice. Each method's own would change its values. A stretch's anharmonic levels solve Schrödinger's equation on r²SCAN's curve along that mode alone. That leaves out its coupling to bends, rotation and the neighbours' own motion, which matters most for H between two atoms or in a strong hydrogen bond. There is no dispersion term, spin–orbit coupling, temperature or zero-point expansion of the lattice.", "lab_check": "For modes of H, r²SCAN passed a check against 43 measured lines, mostly stretches, in Si, Ge, III–V and II–VI compounds and oxides. Taking the anharmonic fundamental where one is given, it was 3.3% off on average and 12% at worst, and its changes between defects in one host were 15% off, with the right sign in all 61 that were over 3%. Ten of those stretches have only a harmonic value, which was 5% too high on average. With the same anharmonic shifts, HSE06 was about 4% off (mostly too high), PBEsol 6% (mostly too low) and RPBE 3%. Over both H and heavier atoms, 45 isotope shifts were 4.6% off. Most of the measured lines were read in abstracts, reviews and tables, and no mode in a gap of the host's bands was among them.", "known_error": "In 95 defects in oxides, nitrides and other crystals with wide gaps, a cell of about twice this size changed local modes by 0.5% on average and 2.6% at most, but for one that relaxed otherwise. A 2×2×2 k-mesh changed those of about 120 defects by 0.2% on average and 3% at most. Harder PAW files at 950 eV changed 115 defects' modes by 0.5% on average and 7% at most. Moving every atom changed three defects' by at most 0.2%. A mode near a band's edge can count as local in one cell and not in another, and one can be missed if it's weakly localised, above all in a gap, or if it lies mostly on a displaced neighbour. Under 1,000 cm⁻¹ HSE06's values, which come from its forces, are now and then rough. ", "definitions": "A local mode here lies outside the perfect crystal's phonon bands (over 1% above their top, or in a gap and 2.5% clear of them), and has at least 30% of its kinetic energy on the light atoms and their neighbours. The defect's other atoms may have modes of their own, which are given apart, and only where they were calculated and lie over 2% above the bands. The point group is that of the atoms within about 3 Å of the defect, to 0.05 Å. Modes that it makes degenerate are given as one, at their mean, since the cell's shape and its k-points can split them, and can lower the point group too. Wavenumbers are harmonic unless they're called anharmonic, and are for each element's commonest isotope. Whether a mode shows in infrared absorption or Raman scattering isn't calculated. A light atom's force constants and own wavenumbers are with every other atom held, along its three principal axes, and aren't lines of a spectrum. Its quartiles are those of the wavenumbers among which its kinetic energy along that axis is shared once all atoms move. Inside the host's bands these are rough, since they rest mostly on the perfect crystal's force constants, and are no sharp lines. A small v is a vacancy.", "notes": ["The perfect host's force constants were calculated with the PAW file Ge_d_GW in place of Ge_d."], "structure_in_r²SCAN": {"shape": "One H lies between the sites, with 1 O at 0.99 Å.", "point_group": "Cs", "atoms_Å": {"H#1": "0.000 0.000 0.000", "O#2": "0.605 0.783 0.000", "O#3": "-0.949 -1.674 0.001", "O#4": "1.237 -1.288 1.420", "O#5": "-0.984 2.655 -0.002"}, "largest_force_left_eV/Å": 0.004}, "electrons_in_r²SCAN": {"net_spin_μB": 0, "least_gap_within_one_spin_at_the_k_point_eV": 3.56, "energies_of_other_net_spins_above_it_unrelaxed_eV": {"2 μB": 3.54}}, "top_of_the_host's_phonon_bands_in_r²SCAN": "864 cm⁻¹, from the force constants of a perfect cell of 144 sites. Those lack the long-range field of the longest longitudinal optical waves, which may lie higher, or in a gap. Without that field a gap among the optical bands can also close, and a mode in it then isn't listed.", "local_modes": [{"r²SCAN_wavenumber_cm⁻¹": 3291, "degeneracy": 1, "lies": "281% above the host's phonon bands", "motion": "It mainly stretches O#2–H#1.", "shares_of_its_kinetic_energy": {"H#1": 0.94, "O#2": 0.06}, "moves_for_a_longest_of_1": {"H#1": "-0.64 -0.77 0.00", "O#2": "0.04 0.05 0.00"}, "changes_of_bonds_with_those_moves": {"H#1–O#2": 1.06}, "direction_of_H#1's_move": "90° from the c axis", "isotopes_in_r²SCAN": [{"change": "D in place of H at H#1", "wavenumber_cm⁻¹": 2397, "shift_cm⁻¹": -894.1, "ratio_of_H's_to_D's": 1.373}, {"change": "¹⁸O in place of ¹⁶O at O#2", "wavenumber_cm⁻¹": 3281, "shift_cm⁻¹": -10.8}], "anharmonic_in_r²SCAN": {"fundamental_cm⁻¹": "not given, as the stretch pulls on the neighbours too hard for one coordinate to describe it, which makes its harmonic value rough too", "change_in_O#2–H#1_in_Å_and_energy_in_eV": ["-0.264 2.862", "-0.132 0.473", "0.000 0.000", "0.132 0.235", "0.264 0.669", "0.397 1.067", "0.529 1.337", "0.661 1.460"]}, "by_method_cm⁻¹": {"r²SCAN": 3291, "HSE06": 3384, "PBEsol": 2959, "RPBE": 3129, "r²SCAN with harder PAW files at 950 eV": 3334}, "methods'_range_as_%_of_their_mean": 13.3}, {"r²SCAN_wavenumber_cm⁻¹": 1270, "degeneracy": 1, "lies": "47% above the host's phonon bands", "motion": "H#1 moves across its bond to O#2: a bend, or wag.", "shares_of_its_kinetic_energy": {"H#1": 0.96, "O#2": 0.02}, "moves_for_a_longest_of_1": {"H#1": "0.78 -0.63 0.00"}, "direction_of_H#1's_move": "90° from the c axis", "isotopes_in_r²SCAN": [{"change": "D in place of H at H#1", "wavenumber_cm⁻¹": 923, "shift_cm⁻¹": -347.2, "ratio_of_H's_to_D's": 1.376}, {"change": "¹⁸O in place of ¹⁶O at O#2", "wavenumber_cm⁻¹": 1268, "shift_cm⁻¹": -1.5}], "by_method_cm⁻¹": {"r²SCAN": 1270, "HSE06": 1263, "PBEsol": 1249, "RPBE": 1257, "r²SCAN with harder PAW files at 950 eV": 1257}, "methods'_range_as_%_of_their_mean": 1.7}, {"r²SCAN_wavenumber_cm⁻¹": 954, "degeneracy": 1, "lies": "10% above the host's phonon bands", "motion": "H#1 moves across its bond to O#2: a bend, or wag.", "shares_of_its_kinetic_energy": {"H#1": 0.86, "O#2": 0.09}, "moves_for_a_longest_of_1": {"H#1": "0.00 0.00 1.00", "O#2": "0.00 0.00 -0.08"}, "direction_of_H#1's_move": "0° from the c axis", "isotopes_in_r²SCAN": [{"change": "D in place of H at H#1", "no_value": "It then mixes with other modes, or no longer counts as local."}, {"change": "¹⁸O in place of ¹⁶O at O#2", "wavenumber_cm⁻¹": 950, "shift_cm⁻¹": -4.5}], "by_method_cm⁻¹": {"r²SCAN": 954, "HSE06": 964, "PBEsol": 953, "RPBE": 959, "r²SCAN with harder PAW files at 950 eV": 964}, "methods'_range_as_%_of_their_mean": 1.1}, {"r²SCAN_wavenumber_cm⁻¹": 488, "degeneracy": 1, "lies": "in the gap between the host's phonon bands, from 471 to 502 cm⁻¹, but so near them that the longest longitudinal optical waves, which the cell lacks, may reach it", "motion": "It's mostly a motion of other atoms, with under a tenth of its kinetic energy on H#1.", "shares_of_its_kinetic_energy": {"O#2": 0.39, "O#5": 0.09, "O#4": 0.07}, "moves_for_a_longest_of_1": {"H#1": "-0.30 0.52 -0.02", "O#2": "-0.63 0.78 -0.01", "O#3": "-0.12 -0.01 -0.04", "O#4": "0.31 -0.18 -0.26", "O#5": "-0.32 0.35 0.02"}, "isotopes_in_r²SCAN": [{"change": "¹⁸O in place of ¹⁶O at O#2", "no_value": "It then mixes with other modes, or no longer counts as local."}]}], "light_atoms_in_r²SCAN": [{"atom": "H#1", "neighbours_Å": {"O#2": 0.99}, "nearest_N_O_or_F_that_it_faces": "O#3, at 1.92 Å from it and 2.91 Å from O#2, with an angle of 172° at the H", "principal_axes": [{"axis": "-0.64 -0.77 0.00", "force_constant_eV/Å²": 37.8, "own_wavenumber_cm⁻¹": 3194, "quartiles_cm⁻¹": [3290, 3290, 3290]}, {"axis": "-0.77 0.64 0.00", "force_constant_eV/Å²": 5.8, "own_wavenumber_cm⁻¹": 1251, "quartiles_cm⁻¹": [1270, 1270, 1270]}, {"axis": "0.00 0.00 1.00", "force_constant_eV/Å²": 3.04, "own_wavenumber_cm⁻¹": 905, "quartiles_cm⁻¹": [950, 950, 950]}], "harmonic_zero_point_energy_saved_by_D_meV": 95}], "bonds_by_method_Å": {"H#1–O#2": {"r²SCAN": 0.99, "HSE06": 0.985, "PBEsol": 1.016, "RPBE": 1.0, "r²SCAN with harder PAW files at 950 eV": 0.988}, "H#1···O#3": {"r²SCAN": 1.925, "HSE06": 1.937, "PBEsol": 1.824, "RPBE": 1.853, "r²SCAN with harder PAW files at 950 eV": 1.928}}, "host_crystal": {"primitive_cell_Å": ["0.0000 0.0000 2.8701", "4.4116 0.0000 0.0000", "0.0000 4.4116 0.0000"], "supercell_matrices": {"84 sites": [[3, -1, 0], [0, -2, -1], [-1, 1, -2]]}}, "run_times": ["r²SCAN relaxation, force constants and local modes, in VASP, in the small cell (85 atoms): 2,270 s on 16 vCPUs (AMD EPYC).", "HSE06 relaxation and displacements, in VASP, in the small cell (85 atoms): 2,549 s on 32 vCPUs (AMD EPYC).", "PBEsol relaxation and displacements, in VASP, in the small cell (85 atoms): 406 s on 16 vCPUs (Intel Xeon).", "RPBE relaxation and displacements, in VASP, in the small cell (85 atoms): 693 s on 16 vCPUs (AMD EPYC).", "r²SCAN relaxation and displacements, in VASP, in the small cell, with harder PAW files at 950 eV, begun again by direct minimisation as density mixing had failed (85 atoms): 14,182 s on 16 vCPUs (AMD EPYC).", "r²SCAN single point at another spin, in VASP, in the small cell (85 atoms): 271 s on 16 vCPUs (Intel Xeon)."]}